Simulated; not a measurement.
{"material": "Fd-3m LaRu₂(100) on Fm-3m BaTe(100)", "family": "metals on semiconductors and insulators", "design": {"substrate": "BaTe", "film": "LaRu2", "fit": 1}, "method": "One abrupt interface between two stoichiometric slabs in vacuum, at 0 K, with the film strained to the substrate. Indices are on the axes of each space group's standard setting. Each crystal was relaxed beforehand in r²SCAN+rVV10 in VASP. The learned potential PET-MAD ranked its faces and endings, and with D3 chose the arrangement, and but for magnetic metals and some other magnets set the film's thinning and inner displacements and each slab's far face, which DFT holds as they are. r²SCAN+rVV10 in our DFT code (PAW, 480 eV, dipole correction) relaxed up to 6 Å on each side of the interface, and the same atoms of each slab alone, for up to three pairs of endings. The values are those of the pair with the highest work of separation less the cost of its two cuts, which is the potential's. Band edges are those of the unstrained bulk crystals in HSE06, plus any spin–orbit shift from r²SCAN in VASP, lined up by the atoms' potentials in each slab's middle, and followed to the interface along any field there.", "check_against_measurements": {"summary": "The barriers were compared with published measurements on 249 pairs, whatever face was measured and with a pair's two barriers related by its measured gap, and were 0.45 eV off for electrons and 0.53 for holes (root mean square), with the largest misses on wide gaps. Their differences between two substrates under one metal beat predicting none, though for electrons only narrowly without the gaps of over 5 eV, but those between two metals on one substrate didn't: they were 0.44 eV off against 0.38, though 70% of those measured at 0.2 eV or more had the right sign. The works were compared with those of 62 pairs, mostly from liquid drops on ceramics or glass and then raised by 28% (the median by which the solid metals' calculated surface energies exceed their liquids' measured surface tensions), and were 0.76 J/m² too high on average, most of all on nitrides, SiC and diamond, and their differences were worse than predicting none (1.04 against 0.54 J/m²). The dipole is unchecked. Where two metals' barriers were calculated to differ by 0.65 eV or more, the measured difference was typically a third of that, so a ranking of metals is the calculation's, and may not hold in real contacts. The 25 electron barriers that were calculated at 0.6 eV or less, with 1.5 eV or more for holes, were 0.5 eV too low on average. About a fifth of the library was added after this comparison: most of its magnets, ordered alloys and semimetals, every crystal of over 24 atoms, and those with Pr, Nd or a noble gas. Eleven electron barriers with those metals, seven of them Cr's, were then 0.77 eV off, or 0.43 without Cr on BN, which was 2.2 eV too low. Three more were stopped unfinished.", "properties": {"electron barrier": {"bar": "missed, with an error in a change of substrate of 0.63 eV, against a bar of 0.40 and 1.31 for predicting no change", "least_change_taken_as_resolved": "0.65 eV"}, "hole barrier": {"bar": "missed, with an error in a change of substrate of 0.80 eV, against a bar of 0.40 and 1.71 for predicting no change", "least_change_taken_as_resolved": "0.8 eV"}}, "failed": {"a barrier's change between two metals on one substrate": "an error of 0.44 eV, against a bar of 0.40 and 0.38 for predicting no change", "work of separation": "an error in a change of 1.04 J/m², against a bar of 0.45 and 0.54 for predicting no change"}}, "known_limit": "Against measurements of liquid metals on crystals with a gap, this method's works of separation did worse than predicting no change. They are those of ideal, clean faces, and can be many times the measured ones, above all on diamond, SiC and nitrides. Where a line on other endings gives only their values, their warnings weren't printed. Such an ending may have a field, charge in its bands, next to no gap or rearranged atoms, as about half of those in a test of junctions did. Our DFT code often warns that a k-mesh, which is shifted off Γ, lacks the crystal's symmetry. For 107 bulk crystals with that warning, the HSE06 gaps were within 0.1 eV of VASP's. Its effect on the slabs is untested.", "warnings": ["Nothing tests whether the two crystals would react, or whether this interface could be grown. Other faces, endings or oxygen contents can give very different values."], "substrate": {"formula": "BaTe", "space_group": "Fm-3m", "lattice_lengths_A": [7.02, 7.02, 7.02], "face": "(100)", "cells_in_the_ending": 1, "outer_planes_before_relaxing": "BaTe, BaTe at 3.5 Å", "hse06_gap_eV": 2.04, "r2scan_rvv10_gap_without_spin_orbit_coupling_eV": 1.92, "spin_orbit_coupling_included": true, "bare_ionisation_energy_eV": 4.57, "bare_electron_affinity_eV": 2.53}, "film": {"formula": "LaRu2", "space_group": "Fd-3m", "lattice_lengths_A": [7.657, 7.657, 7.657], "face": "(100)", "cells_in_the_ending": 1, "outer_planes_before_relaxing": "Ru₂, La at 1.0 Å, Ru₂ at 1.9 Å, La at 2.9 Å", "note": "The lattice lengths are the unstrained crystal's, and the bare levels the strained film's.", "bare_work_function_eV": 3.8}, "fit": "4 cells of LaRu₂(100) on 5 of BaTe(100), with [01-1] along [01-3], in 123.2 Å² and 144 atoms; the film is strained by +2.5% and +2.5% in the plane and −5.1% along its normal", "values": {"electron_barrier_eV": 0.32, "hole_barrier_eV": 1.72, "work_of_separation_J_per_m2": 1.13, "shortest_distance_across_A": 2.68, "interface_dipole_eV": 0.95}, "standard_errors": {}, "definitions": {"electron_barrier_eV": "The substrate's conduction edge less the Fermi level.", "hole_barrier_eV": "The Fermi level less the substrate's valence edge.", "work_of_separation_J_per_m2": "The energy to part the interface into two relaxed slabs, with the film still strained.", "shortest_distance_across_A": "The shortest distance between an atom of the substrate and one of the film.", "interface_dipole_eV": "How far joining raises the film's levels against the substrate's, from where a common vacuum level puts them."}, "search": ["the learned potential PET-MAD, with D3's dispersion, relaxed 30 placings of 3 pairs of endings, and has a work of separation of 1.12 J/m² for this one", "BaTe ends, before relaxing and in one cell of its face, in BaTe, BaTe at 3.5 Å", "LaRu₂ ends, before relaxing and in one cell of its face, in Ru₂, La at 1.0 Å, Ru₂ at 1.9 Å, La at 2.9 Å"], "other_endings": ["in the same DFT with LaRu₂ ending in Ru, La at 1.0 Å, Ru₂ at 1.9 Å, La at 2.9 Å, which ranks 0.18 J/m² behind: electron barrier 0.27 eV, hole barrier 1.77 eV, dipole +0.31 eV and work of separation 1.05 J/m² (its joined cell's furthest atom, of Ru, moved 2.13 Å; less sure, for a rearranged joined cell and a rearranged bare slab)", "in the same DFT with LaRu₂ ending in La, Ru₂ at 1.0 Å, La at 1.9 Å, Ru₂ at 2.9 Å, which ranks 0.30 J/m² behind: electron barrier 0.14 eV, hole barrier 1.91 eV, dipole −0.16 eV and work of separation 0.80 J/m² (its joined cell's furthest atom, of Te, moved 1.08 Å; less sure, for charge in r²SCAN's own bands and a rearranged bare slab)"], "bonding": "shortest distance across 2.68 Å (Ru–Te, the film's atom first); contacts within 1.17 times their covalent radii and 0.7 Å of both atoms' shortest: Ru–Te 4.9 per nm² at 2.68–2.90 Å, Ru–Ba 5.7 per nm² at 3.04–4.03 Å, La–Te 2.4 per nm² at 3.28–3.46 Å, La–Ba 1.6 per nm² at 3.53–3.58 Å", "structure": {"cell_A": [[4.964, 9.928, 0.0], [-9.928, 4.964, 0.0], [0.0, 0.0, 44.8]], "symbols": "Ba Te Ba Te Ba Te Ba Te Ba Te Ba Te Ba Te Ba Te Ba Te Ba Te Ba Te Ba Te Ba Te Ba Te Ba Te Ba Te Ba Te Ba Te Ba Te Ba Te Ba Te Ba Te Ba Te Ba Te Ba Te Ba Te Ba Te Ba Te Ba Te Ba Te La Ru Ru La Ru Ru La Ru Ru La Ru Ru La Ru Ru La Ru Ru La Ru Ru La Ru Ru La Ru Ru La Ru Ru La Ru Ru La Ru Ru La Ru Ru La Ru Ru La Ru Ru La Ru Ru La Ru Ru La Ru Ru La Ru Ru La Ru Ru La Ru Ru La Ru Ru La Ru Ru La Ru Ru La Ru Ru La Ru Ru La Ru Ru La Ru Ru", "substrate_atoms": 60, "positions_from_the_learned_potential_A": [[-2.48, 7.45, 6.62], [-4.96, 4.97, 6.54], [-4.96, 4.97, 10.02], [-2.48, 7.45, 10.04], [-2.48, 7.45, 13.55], [-4.96, 4.96, 13.55], [-4.96, 4.96, 17.06], [-2.48, 7.45, 17.06], [-2.5, 7.43, 20.54], [-4.96, 4.98, 20.55], [-4.95, 4.96, 24.04], [-2.48, 7.32, 24.33], [-2.48, 12.41, 6.62], [-4.96, 9.93, 6.54], [-4.96, 9.93, 10.02], [-2.48, 12.42, 10.04], [-2.48, 12.41, 13.55], [-4.96, 9.93, 13.55], [-4.96, 9.93, 17.06], [-2.48, 12.41, 17.06], [-2.45, 12.42, 20.52], [-4.95, 9.95, 20.67], [-4.86, 10.19, 24.14], [-2.41, 12.49, 24.08], [-7.44, 7.45, 6.62], [-9.92, 4.97, 6.54], [-9.92, 4.97, 10.02], [-7.44, 7.45, 10.04], [-7.45, 7.45, 13.55], [-0.0, 0.0, 13.55], [0.0, 0.0, 17.06], [-7.45, 7.45, 17.06], [-7.42, 7.46, 20.57], [-4.96, 14.88, 20.51], [-0.02, 0.12, 23.91], [-7.33, 7.52, 24.2], [2.49, 7.45, 6.62], [0.0, 4.97, 6.54], [0.01, 4.97, 10.02], [2.49, 7.45, 10.04], [2.48, 7.45, 13.55], [0.0, 4.96, 13.55], [-0.0, 4.96, 17.06], [2.48, 7.45, 17.06], [2.48, 7.44, 20.57], [-0.0, 4.96, 20.59], [-0.13, 4.62, 23.97], [2.39, 7.42, 24.4], [-2.48, 2.49, 6.62], [0.0, 9.93, 6.54], [0.01, 9.93, 10.02], [-2.48, 2.49, 10.04], [-2.48, 2.48, 13.55], [0.0, 9.93, 13.55], [-0.0, 9.93, 17.06], [-2.48, 2.48, 17.06], [-2.52, 2.45, 20.44], [-0.03, 9.87, 20.59], [-0.13, 9.83, 24.07], [-2.65, 2.34, 23.79], [-4.21, 5.01, 38.26], [-4.91, 9.83, 37.29], [-6.01, 7.64, 37.29], [-2.98, 7.49, 36.43], [-2.99, 4.39, 35.73], [-5.45, 5.62, 35.73], [-5.46, 8.73, 34.61], [-3.63, 6.2, 33.78], [-2.33, 8.8, 33.79], [-6.7, 6.26, 32.86], [-4.18, 8.11, 32.0], [-1.79, 6.9, 32.01], [-4.19, 5.02, 30.97], [-4.9, 9.86, 30.13], [-6.06, 7.56, 30.15], [-2.95, 7.5, 29.23], [-0.42, 9.47, 28.05], [-5.6, 5.61, 28.24], [-5.54, 8.46, 27.09], [-3.46, 6.25, 26.77], [-2.41, 8.76, 26.72], [-1.73, 9.97, 38.26], [-7.4, 4.86, 37.29], [-3.53, 12.61, 37.29], [-0.5, 12.46, 36.43], [-0.51, 9.36, 35.73], [-2.97, 10.59, 35.73], [-2.98, 13.7, 34.61], [-1.15, 11.16, 33.78], [-4.81, 3.83, 33.79], [-4.22, 11.22, 32.86], [-1.7, 13.07, 32.0], [0.7, 11.86, 32.01], [-1.75, 9.99, 30.93], [-7.4, 4.85, 30.18], [-3.62, 12.47, 30.1], [-0.52, 12.44, 29.26], [-2.78, 4.36, 28.18], [-3.2, 10.62, 28.1], [-3.11, 13.66, 27.07], [-1.15, 11.42, 26.63], [-4.85, 3.7, 26.9], [0.75, 2.52, 38.26], [0.05, 7.35, 37.29], [-1.05, 5.16, 37.29], [1.98, 5.01, 36.43], [-7.95, 6.87, 35.73], [-0.49, 3.14, 35.73], [-0.5, 6.25, 34.61], [1.34, 3.71, 33.78], [2.63, 6.32, 33.79], [-1.74, 3.77, 32.86], [0.78, 5.62, 32.0], [-6.75, 9.38, 32.01], [0.73, 2.55, 31.01], [0.08, 7.43, 30.14], [-1.05, 5.11, 30.13], [2.0, 5.03, 29.25], [-5.35, 11.6, 28.15], [-0.62, 3.28, 28.23], [-0.36, 6.39, 27.1], [1.29, 3.34, 26.71], [2.38, 5.67, 26.56], [3.24, 7.49, 38.26], [-2.43, 2.38, 37.29], [1.44, 10.12, 37.29], [4.46, 9.97, 36.43], [-5.47, 11.84, 35.73], [2.0, 8.11, 35.73], [1.98, 11.21, 34.61], [3.82, 8.68, 33.78], [0.15, 1.35, 33.79], [0.74, 8.74, 32.86], [3.27, 10.59, 32.0], [-4.27, 14.34, 32.01], [3.24, 7.49, 31.02], [-2.41, 2.46, 30.14], [1.41, 10.09, 30.1], [4.42, 9.93, 29.3], [-7.77, 6.73, 28.34], [1.69, 8.33, 28.28], [-2.79, 1.43, 26.92], [3.51, 8.29, 26.75], [-0.07, 0.81, 26.91]], "relaxed_positions_A": [[-2.48, 7.45, 6.62], [-4.96, 4.97, 6.54], [-4.96, 4.97, 10.02], [-2.48, 7.45, 10.04], [-2.48, 7.45, 13.55], [-4.96, 4.96, 13.55], [-4.96, 4.96, 17.06], [-2.48, 7.45, 17.06], [-2.51, 7.46, 20.6], [-4.96, 5.0, 20.51], [-4.92, 4.98, 24.02], [-2.51, 7.4, 24.39], [-2.48, 12.41, 6.62], [-4.96, 9.93, 6.54], [-4.96, 9.93, 10.02], [-2.48, 12.42, 10.04], [-2.48, 12.41, 13.55], [-4.96, 9.93, 13.55], [-4.96, 9.93, 17.06], [-2.48, 12.41, 17.06], [-2.45, 12.43, 20.57], [-4.94, 9.98, 20.67], [-4.85, 10.27, 24.29], [-2.36, 12.54, 24.11], [-7.44, 7.45, 6.62], [-9.92, 4.97, 6.54], [-9.92, 4.97, 10.02], [-7.44, 7.45, 10.04], [-7.45, 7.45, 13.55], [0.0, 0.0, 13.55], [0.0, 0.0, 17.06], [-7.45, 7.45, 17.06], [-7.41, 7.49, 20.59], [-4.95, 14.9, 20.5], [0.05, 0.2, 23.95], [-7.29, 7.61, 24.13], [2.49, 7.45, 6.62], [0.0, 4.97, 6.54], [0.01, 4.97, 10.02], [2.49, 7.45, 10.04], [2.48, 7.45, 13.55], [0.0, 4.96, 13.55], [0.0, 4.96, 17.06], [2.48, 7.45, 17.06], [2.48, 7.45, 20.62], [-0.01, 4.98, 20.57], [-0.16, 4.65, 24.01], [2.3, 7.43, 24.39], [-2.48, 2.49, 6.62], [0.0, 9.93, 6.54], [0.01, 9.93, 10.02], [-2.48, 2.49, 10.04], [-2.48, 2.48, 13.55], [0.0, 9.93, 13.55], [0.0, 9.93, 17.06], [-2.48, 2.48, 17.06], [-2.52, 2.46, 20.45], [-0.03, 9.88, 20.56], [-0.15, 9.88, 24.1], [-2.63, 2.34, 23.76], [-4.21, 4.94, 38.25], [-4.92, 9.76, 37.28], [-6.02, 7.58, 37.28], [-2.99, 7.43, 36.43], [-3.0, 4.33, 35.72], [-5.45, 5.56, 35.73], [-5.47, 8.67, 34.61], [-3.63, 6.13, 33.78], [-2.33, 8.73, 33.78], [-6.71, 6.19, 32.85], [-4.19, 8.04, 32.0], [-1.79, 6.83, 32.01], [-4.24, 4.96, 30.99], [-4.87, 9.67, 30.1], [-6.08, 7.43, 30.08], [-2.92, 7.4, 29.23], [-0.48, 9.47, 28.1], [-5.62, 5.49, 28.25], [-5.55, 8.18, 27.05], [-3.35, 6.25, 26.73], [-2.33, 8.85, 26.74], [-1.73, 9.9, 38.25], [-7.4, 4.8, 37.28], [-3.53, 12.54, 37.28], [-0.5, 12.39, 36.43], [-0.51, 9.29, 35.72], [-2.97, 10.52, 35.73], [-2.99, 13.63, 34.61], [-1.15, 11.09, 33.78], [-4.82, 3.77, 33.78], [-4.22, 11.15, 32.85], [-1.7, 13.0, 32.0], [0.69, 11.8, 32.01], [-1.71, 9.89, 30.99], [-7.5, 4.75, 30.17], [-3.59, 12.34, 30.02], [-0.53, 12.37, 29.26], [-2.73, 4.28, 28.2], [-3.39, 10.52, 28.2], [-3.16, 13.52, 27.14], [-1.2, 11.54, 26.57], [-4.78, 3.69, 26.9], [0.75, 2.46, 38.25], [0.05, 7.28, 37.28], [-1.05, 5.09, 37.28], [1.98, 4.94, 36.43], [-7.96, 6.81, 35.72], [-0.49, 3.08, 35.73], [-0.5, 6.18, 34.61], [1.33, 3.65, 33.78], [2.63, 6.25, 33.78], [-1.74, 3.71, 32.85], [0.78, 5.56, 32.0], [-6.75, 9.31, 32.01], [0.68, 2.47, 31.02], [0.18, 7.4, 30.09], [-0.98, 5.08, 30.13], [2.01, 4.86, 29.24], [-5.6, 11.5, 28.05], [-0.56, 3.24, 28.19], [-0.26, 6.37, 27.15], [1.33, 3.27, 26.61], [2.45, 5.59, 26.45], [3.23, 7.42, 38.25], [-2.44, 2.32, 37.28], [1.43, 10.06, 37.28], [4.46, 9.91, 36.43], [-5.48, 11.77, 35.72], [1.99, 8.04, 35.73], [1.98, 11.15, 34.61], [3.81, 8.61, 33.78], [0.15, 1.29, 33.78], [0.74, 8.67, 32.85], [3.26, 10.52, 32.0], [-4.27, 14.28, 32.01], [3.28, 7.35, 30.99], [-2.44, 2.47, 30.07], [1.48, 10.09, 30.11], [4.4, 9.88, 29.3], [-7.85, 6.59, 28.33], [1.7, 8.35, 28.32], [-2.81, 1.41, 26.9], [3.44, 8.27, 26.66], [-0.12, 0.8, 26.92]], "largest_force_eV_per_A": 0.075}, "run_times": ["structure search with the learned potential PET-MAD and D3 (144 atoms): 358 s on 16 vCPUs (AMD EPYC).", "r²SCAN+rVV10 potentials and edges of a bulk crystal in our DFT code (2 atoms): 9 s on 16 vCPUs (AMD EPYC).", "HSE06 band edges of a bulk crystal in our DFT code (2 atoms): 9 s on 16 vCPUs (AMD EPYC).", "r²SCAN+rVV10 relaxation of a slab in our DFT code, 7 runs (60 to 144 atoms): 26 to 3,041 s each on 16 vCPUs (AMD EPYC, Intel Xeon).", "r²SCAN+rVV10 single point of a slab in our DFT code, 3 runs (144 atoms): 391 to 472 s each on 60 vCPUs (AMD EPYC).", "r²SCAN+rVV10 single point of a slab in our DFT code, 4 runs (60 to 84 atoms): 57 to 344 s each on 16 vCPUs (AMD EPYC, Intel Xeon)."]}